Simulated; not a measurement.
{"series": "Ordered monolayers: R–COOH → RCOO* + ½ H₂; bare Ir(111); 5.24 molecules per nm²", "what_changes": "the tail", "about": "These values are gathered from the members' own records, and the series may have further members that aren't given here. A pair of members is compared in the methods that have both. The methods disagree on it if two put it in opposite orders, each by more than any stated margin, and it's otherwise too close to tell if one is within that margin. Signs are counted likewise. A percentage is null where the mean size is within the margin. Agreement between methods doesn't show that they're right.", "quantities": [{"quantity": "the energy of the equation, per molecule, in eV"}, {"quantity": "the change of work function, in eV", "members": [{"member": "R = ethyl", "r²SCAN+rVV10": -2.27, "optB88-vdW": -2.23, "BEEF-vdW": -2.11}, {"member": "R = butyl", "r²SCAN+rVV10": -2.32, "optB88-vdW": -2.27, "BEEF-vdW": -2.15}, {"member": "R = phenyl", "r²SCAN+rVV10": -2.49, "optB88-vdW": -2.44, "BEEF-vdW": -2.32}, {"member": "R = benzyl", "note": "This layer is overcrowded: in rev-vdW-DF2 that of 3.93 per nm², at -1.35 eV a molecule, is lower even per area.", "r²SCAN+rVV10": -2.1, "optB88-vdW": -2.05, "BEEF-vdW": -1.94}, {"member": "R = octyl", "r²SCAN+rVV10": -2.27, "optB88-vdW": -2.22, "BEEF-vdW": -2.1}, {"member": "R = 11-aminoundecyl", "r²SCAN+rVV10": -3.22, "optB88-vdW": -3.14, "BEEF-vdW": -2.99}, {"member": "R = 11-hydroxyundecyl", "r²SCAN+rVV10": -1.97, "optB88-vdW": -1.9, "BEEF-vdW": -1.77}, {"member": "R = undec-10-enyl", "r²SCAN+rVV10": -1.87, "optB88-vdW": -1.84, "BEEF-vdW": -1.7}, {"member": "R = undecyl", "r²SCAN+rVV10": -2.3, "optB88-vdW": -2.25, "BEEF-vdW": -2.11}, {"member": "R = biphenyl-4-yl", "r²SCAN+rVV10": -2.52, "optB88-vdW": -2.46, "BEEF-vdW": -2.36}, {"member": "R = dodecyl", "r²SCAN+rVV10": -2.37, "optB88-vdW": -2.32, "BEEF-vdW": -2.18}, {"member": "R = octadecyl", "r²SCAN+rVV10": -2.4, "optB88-vdW": -2.33, "BEEF-vdW": -2.22}], "agreement": {"margin": 0.3}}]}